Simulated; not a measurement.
{"reaction": "GaF3 + H2O2 → Ga(OOH)F2 + HF", "what": "Protolysis in the gas: the OOH of H2O2 takes the place of F on Ga, and that leaves with its H.", "about": "One reaction of two uncharged molecules in the gas. The first is a precursor for atomic layer or chemical vapour deposition, a fragment of one or the product of its earlier exchanges, and the other a co-reactant, etchant, by-product or radical that it may meet. Such reactions run where doses overlap, and are only analogues of those on a surface. The reaction was listed by rule, so the same pair may react faster in another way, and its molecules may never have been made. Each is taken as a monomer, though some, such as BH3 and many of Al's, dimerise. Formulas show which atoms are joined, and no multiple bonds.", "method": {"program": "PySCF 2.15.1, in Gaussian basis sets with density fitting. Elements beyond Kr have scalar-relativistic core potentials, and lighter ones no relativity.", "search": "The learned potential OrbMol-v2 searched each molecule's shapes, conformers and spins. It sought the path from random guesses with the bonds half made, and by drawing the free molecules together, and followed each saddle down on both sides. Isomers of one complex are taken to interconvert freely.", "structures": "The lowest few forms of each molecule and the lowest path's saddles were relaxed in ωB97X-D3(BJ), in def2-TZVP with def2-SVP on C and H. So were that path's intermediates, and the reactants' complex and the deepest one where the potential binds them by over 34 kJ/mol, in one whole spin. That functional also gave the harmonic vibrations (by finite differences), the dipoles, the Mayer bond orders and the Hirshfeld charges, whose free atoms are spherical, spin-restricted Hartree–Fock ones.", "energies": "Single points on those structures in def2-TZVPD, with no counterpoise correction. ωB97M-V is the main method, and each molecule has the spin that is lowest in it. Open shells are unrestricted, and so is a singlet saddle, pair's complex or molecule with a partly filled d shell, where ωB97X-D3(BJ) finds that lower. Those states were tested for stability only in that functional, from which the others start. The d⁰ molecules of Cr, Ru and Os were tested too, unless a doubt says otherwise, but are taken as open shells only where all four functionals prefer that by 8 kJ/mol or more, since exact exchange favours it. Other singlet molecules are restricted and untested. r²SCAN has no exact exchange, and usually puts barriers too low. Spin–orbit coupling is left out, but for the levels of free O, OH and halogen atoms, which are from separate first-order PBE0 runs in our DFT code.", "CCSD(T)": "On restricted Hartree–Fock orbitals with a frozen core, in def2-TZVPP, plus MP2's change on going to def2-QZVPP. It isn't extrapolated to a complete basis. Transition metals' outer s and p shells, and the d shells of Ga to Br and In to I, are correlated in these valence bases with no counterpoise correction, which overbinds their saddles and complexes (by up to 26 kJ/mol, or 39%, in a few tests in MP2).", "thermal_terms": "Ideal gases at 1 bar, of rigid rotors with unscaled harmonic vibrations, each in one conformer. The entropy of modes under about 100 cm⁻¹ is damped by Grimme's formula. All the methods share these terms.", "rates": "Transition-state theory from the free reactants over each saddle, with Eckart's tunnelling. That is in series with their meeting, as hard spheres 5 Å across, and with the products' parting, by detailed balance with such a meeting (or for a single product, with its falling apart at kT/h). They're forward rates, in the limit of high pressure, with any complex in a steady state. An error of 10 kJ/mol changes one eightfold at 300 °C. The shared entropies' error can be tenfold too, and isn't in the spread."}, "known_errors": ["Against measurements on small molecules, ωB97M-V missed three of our five marks. Its reaction enthalpies are off by 7 kJ/mol on average (8%) in 27 cases with no transition metal, which passed, and by 20 (24%) in 14 with one, which missed. Its 16 rates of abstraction are off threefold on average, which passed. Its 12 other rates are off twentyfold, and their changes between like cases by 106%, which missed. The worst are its only two of transition metals: Ti(NMe2)4 with NH3 is ten million times too slow, for no known reason, and Fe(CO)4 with H2, which changes spin, 20,000 times too fast. Its 20 activation energies are off by 7 kJ/mol (42%), which missed. In that order CCSD(T), which lacks that Ti case, is off by 6%, 16%, elevenfold, eightfold and 21%. Four more cases have no calculated rate. Nearly all the rates are of silanes and germanes, and none is of Mo, W, Ru, Rh or Ir, nor of an exchange between centres, a silylation, an addition to an oxo or a transfer of O.", "In 47 random cases with a rate, most of them small, a separate search from other random starts gave one over ten times higher in 1 (2%), by 300,000 times, and over ten times lower in 2.", "DFT refines only the potential's lowest saddle for a stage, unless that fails. "], "molecules": {"GaF3": {"spin": "singlet", "reacting_bonds": ["Ga–F 1.73 Å, order 1.06"], "charges_e": ["Ga +0.83"], "dipole_D": 0.02, "symmetry_number": 6}, "H2O2": {"spin": "singlet", "reacting_bonds": ["H–O 0.97 Å, order 0.98"], "dipole_D": 1.85, "symmetry_number": 2}, "Ga(OOH)F2": {"spin": "singlet", "reacting_bonds": ["Ga–O 1.83 Å, order 0.89; summed over that group's 2 donor atoms, 1.26"], "charges_e": ["Ga +0.73"], "dipole_D": 2.15, "symmetry_number": 1}, "HF": {"spin": "singlet", "reacting_bonds": ["H–F 0.93 Å, order 0.97"], "dipole_D": 1.9, "symmetry_number": 1}}, "reaction_enthalpy_at_298_K_kJ_mol": {"ωB97M-V": 24.8, "PW6B95-D3(BJ)": 24.6, "PBE0-D3(BJ)": 26.9, "r²SCAN-D4": 20.8, "CCSD(T)": 15.4, "range": "11.5 kJ/mol, 51% of their mean size", "signs": "agree"}, "of_which_zero_point_kJ_mol": -5.3, "reaction_entropy_at_298_K_J_mol_K": -7.8, "ωB97M-V_reaction_free_energy_at_1_bar_kJ_mol": {"100 °C": 27.8, "200 °C": 28.5, "300 °C": 29.1, "400 °C": 29.5}, "paths": [{"whole_spin": "singlet", "tries": 80, "path": "The lowest found. A lower one may exist.", "stages": [{"no_barrier": "On the potential the free products can fall together into the reactants' complex with no barrier. ωB97X-D3(BJ) single points at 21 places on that approach, from +0 to -145 kJ/mol over those molecules in their lowest spins, show none over 4 kJ/mol, though one between two of them wouldn't show, and that functional and basis tend to bind more than ωB97M-V does."}], "lowest_complexes_found": [{"what": "the reactants' complex", "enthalpy_over_the_free_reactants_at_298_K_kJ_mol": {"ωB97M-V": -101.2, "PW6B95-D3(BJ)": -95.9, "PBE0-D3(BJ)": -98.2, "r²SCAN-D4": -107.1, "range": "11.2 kJ/mol, 11% of their mean size", "signs": "agree"}, "entropy_at_298_K_J_mol_K": -146.9, "parting": ["Ga–F 1.78 Å, order 0.89", "H–O 0.99 Å, order 0.92"], "forming": ["Ga–O 2.06 Å, order 0.44; summed over that group's 2 donor atoms, 0.47", "H–F 1.81 Å, order 0.07"], "charge_on_the_first_reactants_atoms_e": -0.21}]}], "rates": {"no_saddle": "The methods enter only by the reaction's free energy, so their agreement says nothing of the rate's error.", "°C": [100, 200, 300, 400], "log10_rate_constant_cm3_per_molecule_and_s": {"ωB97M-V": [-13.2, -12.4, -11.8, -11.4], "PW6B95-D3(BJ)": [-13.1, -12.4, -11.8, -11.4], "PBE0-D3(BJ)": [-13.5, -12.6, -12.0, -11.6], "r²SCAN-D4": [-12.6, -11.9, -11.5, -11.1], "CCSD(T)": [-11.9, -11.3, -11.0, -10.7], "range": [1.6, 1.3, 1.0, 0.9]}, "ωB97M-V_log10_chance_per_collision": [-3.8, -3.1, -2.6, -2.2], "ωB97M-V_limited_at_300_°C_by": "the products' parting, so this is only a ceiling, and the need to line up can make the real rate far lower"}, "run_times": ["search over shapes, conformers and spins, with the learned potential OrbMol-v2, 4 runs (2 to 6 atoms): 12 to 21 s each on 4 vCPUs (AMD EPYC, Intel Xeon).", "ωB97X-D3(BJ) relaxations and vibrations, and single points in four functionals, in PySCF, 3 runs (2 to 4 atoms): 10 to 86 s each on 4 vCPUs (AMD EPYC, Intel Xeon).", "ωB97X-D3(BJ) relaxations and vibrations, and single points in four functionals, in PySCF (6 atoms): 134 s on 8 vCPUs (AMD EPYC).", "search for a reaction's path, with the learned potential OrbMol-v2 (8 atoms): 178 s on 16 vCPUs (AMD EPYC).", "ωB97X-D3(BJ) single points along a path, in PySCF (8 atoms): 136 s on 8 vCPUs (AMD EPYC).", "ωB97X-D3(BJ) relaxation of a complex, its vibrations, and single points in four functionals, in PySCF (8 atoms): 266 s on 8 vCPUs (AMD EPYC).", "CCSD(T) in a triple-zeta basis, and MP2 in that and a quadruple-zeta one, in PySCF, 3 runs (2 to 4 atoms): 4 to 91 s each on 4 vCPUs (AMD EPYC, Intel Xeon).", "CCSD(T) in a triple-zeta basis, and MP2 in that and a quadruple-zeta one, in PySCF (6 atoms): 139 s on 8 vCPUs (AMD EPYC)."]}